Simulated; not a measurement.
{"formula": "Sc5Sn3As", "space_group": "P6_3/mcm", "property": "plasma frequency and Fermi velocity", "method": {"name": "r²SCAN", "program": "The DFT code and BoltzTraP2 26.3.1", "known_error": "In our tests on 28 metals, its plasma frequencies missed the measured ones by 13% in the median and were mostly too high, most of all in the magnets Fe and FeSn, at 1.7 and 2.6 times the measured."}, "notes": ["BoltzTraP2 interpolated the bands from 128 irreducible k-points. The sums over the Fermi surface are at 300 K, without spin–orbit coupling. The plasma frequency is Drude's, unscreened. All electrons are taken to have one mean free path λ, which isn't calculated. Correlations that make electrons heavier are left out.", "These are the figures of the magnetic order that is given, and can change much with that order."], "caution": "The crystal's structure or ground state is in some doubt; see the notes after the results.", "values": {"plasma_frequency_eV": 1.46, "rms_fermi_velocity_1e5_m_per_s": 2.34, "resistivity_times_mean_free_path_1e-16_ohm_m2": 58.2, "lowest_plasma_frequency_eV": 1.46, "highest_plasma_frequency_eV": 1.47, "resistivity_times_mean_free_path_along_best_axis_1e-16_ohm_m2": 51.1, "resistivity_times_mean_free_path_along_worst_axis_1e-16_ohm_m2": 62.6}, "structure": {"cell": {"a": 8.635, "c": 6.212}, "sites": [["Sc", "4d", "1/3", "2/3", 0], ["Sc", "6g", 0.2492, 0, 0.25], ["Sn", "6g", 0.6018, 0, 0.25], ["As", "2b", 0, 0, 0]], "relaxed_in": "r²SCAN", "starting_structure": "a guess, made by putting other elements into another crystal's structure, and relaxing or resizing it with learned potentials"}, "ground_state": {"method": "r²SCAN", "program": "dft", "energy_above_hull_meV_per_atom": 0, "magnetic_order": "antiferromagnetic"}, "notes_on_the_results": {"notes": ["The plasma frequency is 1.46 eV in the ab plane and 1.47 along c, with a root mean square of 1.46. On their own k-mesh, these sums have 0.33 states per eV and atom at the Fermi level.", "The resistivity times λ is 62.6 × 10⁻¹⁶ Ω m² in the ab plane and 51.1 along c, with a harmonic mean of 58.2.", "The remaining notes are on the crystal's structure and ground state.", "Only some starts reach its moments, and DFT often gives such a metal moments that the real one lacks, so this one's may not be real."]}, "run_times": {"this_property": ["r²SCAN single point with band energies, 5 runs (18 atoms, 288 k-points, spin-polarised): from 54 s (bands at 60 k-points) to 2.9 min (bands at 320 k-points) on 16 vCPUs (AMD EPYC), summing to 8.2 min.", "BoltzTraP2, band interpolation and Boltzmann transport, 3 runs (18 atoms): from 4 s (22 bands, 35 irreducible k-points) to 4 s (20 bands, 128 irreducible k-points) on 4 vCPUs (Intel Xeon), summing to 12 s.", "Together these used 2.2 vCPU-hours."]}}